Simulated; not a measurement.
{"material": "amorphous Y₄₄Si₃₆Al₁₄Ti₆ oxynitride with 16% N", "family": "silicate, aluminate and oxynitride glasses", "design": {"Al": 14, "Mg": 0, "Sr": 0, "La": 0, "Y": 44, "Sc": 0, "Ta": 0, "Ti": 6, "nitrogen": 16}, "nominal_atomic_percent": {"Y": 17.03, "Si": 13.94, "Al": 5.42, "Ti": 2.32, "O": 51.48, "N": 9.81}, "method": "One small cell of this glass, which a learned potential quenched from the melt. r²SCAN in the DFT code relaxed the atoms without spin, in a cell whose volume the potential had set, and HSE06 was run on the result. A gap lies between a cell's highest filled and lowest empty levels at Γ, so tail and defect states count. The formation energy is from the elements' crystals and O₂ and N₂ molecules, with no correction. The quench is many orders of magnitude faster than any real melt's, and the glass has no hydrogen or pores, so a deposited film may be denser or lighter. This composition may crystallise, unmix or lose nitrogen when it is really melted.", "check_against_measurements": "None of these values has been checked against measurements.", "atoms_in_the_cell": {"Al": 4, "N": 8, "O": 41, "Si": 11, "Ti": 2, "Y": 14}, "shows_crystalline_order": false, "formation_energy_ev_per_atom": -3.046, "r2scan_gap_ev": 2.877, "hse06_gap_ev": 4.019, "relaxation": {"converged": true, "steps": 7, "energy_change_ev": -0.146, "largest_force_left_ev_per_angstrom": 0.069}, "structure_from_the_learned_potential": {"cubic_cell_side_angstrom": 10.171, "positions_angstrom": {"Al": [[5.697, 5.582, 3.517], [6.332, 9.166, 2.742], [0.663, 1.876, 1.239], [7.512, 7.098, 1.107]], "N": [[7.891, 9.021, 8.256], [5.038, 7.652, 7.78], [8.684, 4.538, 0.027], [4.714, 9.98, 5.505], [3.293, 7.402, 5.66], [7.693, 5.647, 7.68], [8.189, 3.75, 5.815], [1.612, 5.806, 2.099]], "O": [[6.289, 3.867, 8.989], [2.569, 8.37, 1.116], [3.62, 5.953, 0.221], [7.131, 8.397, 5.992], [5.079, 8.138, 3.498], [8.042, 1.933, 3.843], [0.157, 2.337, 9.816], [2.588, 2.566, 7.793], [1.577, 4.404, 4.428], [3.476, 1.841, 4.17], [2.317, 9.734, 3.706], [9.58, 9.307, 6.071], [6.211, 3.009, 1.294], [7.356, 1.341, 9.691], [0.363, 3.241, 2.297], [3.509, 9.713, 9.391], [2.246, 7.131, 8.123], [0.482, 7.865, 4.158], [4.695, 2.011, 9.669], [2.291, 0.486, 6.16], [5.658, 0.585, 2.741], [5.16, 2.487, 6.581], [6.102, 6.28, 5.093], [9.408, 5.226, 3.333], [9.947, 3.968, 7.739], [7.973, 8.902, 3.362], [9.803, 0.598, 1.805], [0.023, 1.773, 5.221], [3.97, 5.206, 7.327], [6.655, 6.429, 9.837], [9.111, 7.617, 0.713], [7.785, 0.981, 6.193], [4.136, 5.789, 2.787], [0.794, 9.307, 9.641], [2.207, 0.964, 1.007], [5.944, 3.89, 3.949], [7.073, 6.044, 2.468], [6.461, 8.561, 1.07], [3.216, 3.673, 1.285], [9.737, 6.183, 6.164], [1.222, 4.778, 9.617]], "Si": [[8.652, 2.214, 5.346], [2.186, 9.698, 0.183], [8.974, 4.877, 6.786], [0.754, 4.67, 3.07], [3.14, 5.236, 1.629], [8.115, 9.594, 6.678], [7.414, 5.06, 9.263], [6.264, 2.461, 9.931], [3.614, 6.8, 7.25], [3.216, 0.318, 4.818], [10.053, 3.872, 9.399]], "Ti": [[5.084, 8.134, 5.373], [6.92, 7.515, 7.781]], "Y": [[7.994, 3.721, 2.429], [0.945, 6.905, 0.109], [5.959, 4.441, 6.407], [1.872, 2.779, 5.801], [2.588, 7.569, 3.358], [8.764, 9.86, 0.034], [5.871, 1.707, 4.655], [4.172, 1.827, 1.808], [4.61, 7.876, 10.078], [9.982, 10.015, 3.811], [3.317, 3.984, 9.12], [1.043, 7.881, 6.338], [8.55, 6.989, 4.313], [4.018, 0.918, 7.667]]}}, "structure_relaxed_by_dft": {"cubic_cell_side_angstrom": 10.171, "positions_angstrom": {"Al": [[5.702, 5.58, 3.55], [6.307, 9.146, 2.753], [0.685, 1.882, 1.248], [7.498, 7.086, 1.109]], "N": [[7.897, 9.003, 8.245], [5.044, 7.621, 7.718], [8.691, 4.533, 0.029], [4.699, 9.986, 5.479], [3.268, 7.4, 5.658], [7.715, 5.664, 7.678], [8.216, 3.769, 5.815], [1.617, 5.815, 2.103]], "O": [[6.302, 3.86, 8.956], [2.587, 8.371, 1.122], [3.622, 5.963, 0.232], [7.114, 8.458, 5.968], [5.075, 8.111, 3.539], [8.029, 1.945, 3.845], [0.168, 2.342, 9.829], [2.585, 2.55, 7.808], [1.555, 4.423, 4.455], [3.464, 1.845, 4.165], [2.293, 9.738, 3.697], [9.561, 9.329, 6.052], [6.209, 3.009, 1.286], [7.368, 1.359, 9.7], [0.394, 3.24, 2.313], [3.514, 9.701, 9.38], [2.253, 7.14, 8.132], [0.478, 7.866, 4.155], [4.7, 2.021, 9.656], [2.295, 0.491, 6.149], [5.62, 0.556, 2.736], [5.18, 2.458, 6.572], [6.147, 6.283, 5.12], [9.416, 5.228, 3.301], [9.975, 3.989, 7.745], [7.963, 8.886, 3.351], [9.808, 0.599, 1.787], [0.013, 1.755, 5.21], [3.946, 5.176, 7.321], [6.65, 6.401, 9.85], [9.09, 7.654, 0.721], [7.767, 1.001, 6.187], [4.139, 5.778, 2.804], [0.805, 9.315, 9.664], [2.228, 0.959, 1.014], [5.927, 3.875, 3.972], [7.084, 6.032, 2.488], [6.408, 8.52, 1.089], [3.201, 3.683, 1.291], [9.74, 6.201, 6.163], [1.237, 4.786, 9.635]], "Si": [[8.655, 2.234, 5.334], [2.212, 9.696, 0.189], [8.996, 4.888, 6.794], [0.763, 4.675, 3.082], [3.15, 5.248, 1.636], [8.111, 9.626, 6.68], [7.421, 5.057, 9.25], [6.265, 2.469, 9.922], [3.588, 6.769, 7.232], [3.196, 0.325, 4.798], [10.071, 3.878, 9.404]], "Ti": [[5.061, 8.16, 5.413], [6.934, 7.502, 7.692]], "Y": [[8.001, 3.723, 2.413], [0.938, 6.894, 0.138], [5.975, 4.419, 6.411], [1.85, 2.776, 5.807], [2.605, 7.566, 3.387], [8.789, 9.874, 0.024], [5.87, 1.681, 4.667], [4.186, 1.86, 1.831], [4.614, 7.86, 10.023], [9.951, 10.002, 3.802], [3.33, 3.97, 9.129], [1.016, 7.912, 6.358], [8.544, 6.951, 4.308], [4.02, 0.929, 7.651]]}}, "run_times": ["a learned potential's quench at 7 K/ps in LAMMPS, 4 melts to a run, 4 runs (398 to 400 atoms): 3,611 to 6,013 s each on 4 vCPUs (AMD EPYC).", "a learned potential's quench of 6 small cells in LAMMPS (80 atoms): 284 s on 4 vCPUs (AMD EPYC).", "r²SCAN relaxation, 6 runs (80 to 83 atoms): 37 to 61 s each on 16 vCPUs (AMD EPYC, Intel Xeon).", "r²SCAN single point, 6 runs (80 to 83 atoms): 6 to 15 s each on 16 vCPUs (AMD EPYC, Intel Xeon).", "HSE06 single point, 6 runs (80 to 83 atoms): 16 to 24 s each on 16 vCPUs (AMD EPYC, Intel Xeon)."]}